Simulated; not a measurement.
{"formula": "Hf6PdC4", "space_group": "Cmcm", "property": "plasma frequency and Fermi velocity", "method": {"name": "r²SCAN", "program": "The DFT code and BoltzTraP2 26.3.1", "known_error": "In our tests on 28 metals, its plasma frequencies missed the measured ones by 13% in the median and were mostly too high, most of all in the magnets Fe and FeSn, at 1.7 and 2.6 times the measured."}, "notes": ["BoltzTraP2 interpolated the bands from 342 irreducible k-points. The sums over the Fermi surface are at 300 K, without spin–orbit coupling. The plasma frequency is Drude's, unscreened. All electrons are taken to have one mean free path λ, which isn't calculated. Correlations that make electrons heavier are left out."], "values": {"plasma_frequency_eV": 2.92, "rms_fermi_velocity_1e5_m_per_s": 4.15, "resistivity_times_mean_free_path_1e-16_ohm_m2": 25.9, "lowest_plasma_frequency_eV": 1.57, "highest_plasma_frequency_eV": 3.97, "resistivity_times_mean_free_path_along_best_axis_1e-16_ohm_m2": 14.2, "resistivity_times_mean_free_path_along_worst_axis_1e-16_ohm_m2": 73.0}, "structure": {"cell": {"a": 3.317, "b": 11.041, "c": 17.488}, "sites": [["Hf", "4a", 0, 0, 0], ["Hf", "4c", 0, 0.1532, 0.25], ["Hf", "8f", 0, 0.2757, 0.5779], ["Hf", "8f", 0, 0.4601, 0.1509], ["Pd", "4c", 0, 0.8369, 0.25], ["C", "8f", 0, 0.0899, 0.1215], ["C", "8f", 0, 0.3612, 0.0395]], "relaxed_in": "r²SCAN", "starting_structure": "a guess, made by putting other elements into another crystal's structure, and relaxing or resizing it with learned potentials"}, "ground_state": {"method": "r²SCAN", "program": "dft", "energy_above_hull_meV_per_atom": 2, "magnetic_order": "none"}, "notes_on_the_results": {"notes": ["The plasma frequency is 3.97 eV along a, 2.70 along b and 1.57 along c, with a root mean square of 2.92. On their own k-mesh, these sums have 0.28 states per eV and atom at the Fermi level.", "The resistivity times λ is 14.2 × 10⁻¹⁶ Ω m² along a, 31.5 along b and 73.0 along c, with a harmonic mean of 25.9."]}, "run_times": {"this_property": ["r²SCAN single point with band energies, 5 runs (22 atoms, 160 k-points): from 34 s (bands at 72 k-points) to 2.8 min (bands at 320 k-points) on 16 vCPUs (Intel Xeon), summing to 8.3 min.", "BoltzTraP2, band interpolation and Boltzmann transport, 3 runs (22 atoms, 8 bands): from 3 s (72 irreducible k-points) to 4 s (342 irreducible k-points) on 4 vCPUs (AMD EPYC), summing to 10 s.", "Together these used 2.2 vCPU-hours."]}}